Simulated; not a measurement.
{"material": "P6/mmm LaCu₂(10-11) on P6₃/mmc MoSe₂(0001)", "family": "metals on semiconductors and insulators", "design": {"substrate": "MoSe2", "film": "LaCu2", "fit": 1}, "method": "One abrupt interface between two stoichiometric slabs in vacuum, at 0 K, with the film strained to the substrate. Indices are on the axes of each space group's standard setting. Each crystal was relaxed beforehand in r²SCAN+rVV10 in VASP. The learned potential PET-MAD ranked its faces and endings, and with D3 chose the arrangement, and but for magnetic metals and some other magnets set the film's thinning and inner displacements and each slab's far face, which DFT holds as they are. r²SCAN+rVV10 in our DFT code (PAW, 480 eV, dipole correction) relaxed up to 6 Å on each side of the interface, and the same atoms of each slab alone, for up to three pairs of endings. The values are those of the pair with the highest work of separation less the cost of its two cuts, which is the potential's less what the bare slabs gain in DFT. Band edges are those of the unstrained bulk crystals in HSE06, plus any spin–orbit shift from r²SCAN in VASP, lined up by the atoms' potentials in each slab's middle, and followed to the interface along any field there.", "check_against_measurements": {"summary": "The barriers were compared with published measurements on 249 pairs, whatever face was measured and with a pair's two barriers related by its measured gap, and were 0.45 eV off for electrons and 0.53 for holes (root mean square), with the largest misses on wide gaps. Their differences between two substrates under one metal beat predicting none, though for electrons only narrowly without the gaps of over 5 eV, but those between two metals on one substrate didn't: they were 0.44 eV off against 0.38, though 70% of those measured at 0.2 eV or more had the right sign. The works were compared with those of 62 pairs, mostly from liquid drops on ceramics or glass and then raised by 28% (the median by which the solid metals' calculated surface energies exceed their liquids' measured surface tensions), and were 0.76 J/m² too high on average, most of all on nitrides, SiC and diamond, and their differences were worse than predicting none (1.04 against 0.54 J/m²). The dipole is unchecked. Where two metals' barriers were calculated to differ by 0.65 eV or more, the measured difference was typically a third of that, so a ranking of metals is the calculation's, and may not hold in real contacts. The 25 electron barriers that were calculated at 0.6 eV or less, with 1.5 eV or more for holes, were 0.5 eV too low on average. About a fifth of the library was added after this comparison: most of its magnets, ordered alloys and semimetals, every crystal of over 24 atoms, and those with Pr, Nd or a noble gas. Eleven electron barriers with those metals, seven of them Cr's, were then 0.77 eV off, or 0.43 without Cr on BN, which was 2.2 eV too low. Three more were stopped unfinished.", "properties": {"electron barrier": {"bar": "missed, with an error in a change of substrate of 0.63 eV, against a bar of 0.40 and 1.31 for predicting no change", "least_change_taken_as_resolved": "0.65 eV"}, "hole barrier": {"bar": "missed, with an error in a change of substrate of 0.80 eV, against a bar of 0.40 and 1.71 for predicting no change", "least_change_taken_as_resolved": "0.8 eV"}}, "failed": {"a barrier's change between two metals on one substrate": "an error of 0.44 eV, against a bar of 0.40 and 0.38 for predicting no change", "work of separation": "an error in a change of 1.04 J/m², against a bar of 0.45 and 0.54 for predicting no change"}}, "known_limit": "Against measurements of liquid metals on crystals with a gap, this method's works of separation did worse than predicting no change. They are those of ideal, clean faces, and can be many times the measured ones, above all on diamond, SiC and nitrides.", "warnings": ["Nothing tests how far the two crystals would react in time, or whether this interface could be grown. Other faces, endings or oxygen contents can give very different values."], "substrate": {"formula": "MoSe2", "space_group": "P6_3/mmc", "lattice_lengths_A": [3.31, 3.31, 13.126], "face": "(0001)", "cells_in_the_ending": 1, "outer_planes_before_relaxing": "Se, Mo at 1.7 Å", "on_the_relaxed_bare_face": "each element's outermost atom lies at a depth of 0.0 Å for Se and 1.7 Å for Mo", "hse06_gap_eV": 1.4, "r2scan_rvv10_gap_without_spin_orbit_coupling_eV": 1.0, "spin_orbit_coupling_included": true, "bare_ionisation_energy_eV": 5.4, "bare_electron_affinity_eV": 4.0}, "film": {"formula": "LaCu2", "space_group": "P6/mmm", "lattice_lengths_A": [4.283, 4.283, 3.848], "face": "(10-11)", "cells_in_the_ending": 1, "outer_planes_before_relaxing": "Cu, La at 0.4 Å, Cu at 0.9 Å, Cu at 2.7 Å", "on_the_relaxed_bare_face": "each element's outermost atom lies at a depth of 0.0 Å for Cu and 0.3 Å for La", "note": "The lattice lengths are the unstrained crystal's, and the bare levels the strained film's.", "bare_work_function_eV": 3.16}, "fit": "2 cells of LaCu₂(10-11) on 5 of MoSe₂(0001), with [11-2-3] along [1-100], in 47.4 Å² and 90 atoms; the film is strained by +4.8% and −1.1% in the plane and −2.3% along its normal", "values": {"electron_barrier_eV": 0.39, "hole_barrier_eV": 1.01, "work_of_separation_J_per_m2": 1.0, "shortest_distance_across_A": 2.51, "interface_dipole_eV": -1.23}, "standard_errors": {}, "definitions": {"electron_barrier_eV": "The substrate's conduction edge less the Fermi level.", "hole_barrier_eV": "The Fermi level less the substrate's valence edge.", "work_of_separation_J_per_m2": "The energy to part the interface into two relaxed slabs, with the film still strained.", "shortest_distance_across_A": "The shortest distance between an atom of the substrate and one of the film.", "interface_dipole_eV": "How far joining raises the film's levels against the substrate's, from where a common vacuum level puts them."}, "search": ["the learned potential PET-MAD, with D3's dispersion, relaxed 32 placings, and has a work of separation of 1.21 J/m² for this one", "MoSe₂ ends, before relaxing and in one cell of its face, in Se, Mo at 1.7 Å", "LaCu₂ ends, before relaxing and in one cell of its face, in Cu, La at 0.4 Å, Cu at 0.9 Å, Cu at 2.7 Å"], "other_endings": [], "bonding": "shortest distance across 2.51 Å (Cu–Se, the film's atom first); contacts within 1.17 times their covalent radii and 0.7 Å of both atoms' shortest: Cu–Se 4.2 per nm² at 2.51–2.74 Å, La–Se 10.5 per nm² at 3.06–3.48 Å", "structure": {"cell_A": [[0.0, 5.733, 0.0], [-8.275, -2.867, 0.0], [0.0, 0.0, 50.4]], "symbols": "Se Mo Se Se Mo Se Se Mo Se Se Mo Se Se Mo Se Se Mo Se Se Mo Se Se Mo Se Se Mo Se Se Mo Se Se Mo Se Se Mo Se Se Mo Se Se Mo Se Se Mo Se Se Mo Se Se Mo Se Se Mo Se Se Mo Se Se Mo Se Cu La Cu Cu La Cu Cu La Cu Cu La Cu Cu La Cu Cu La Cu Cu La Cu Cu La Cu Cu La Cu Cu La Cu", "substrate_atoms": 60, "positions_from_the_learned_potential_A": [[-4.96, 0.96, 7.18], [-6.62, 1.91, 8.84], [-4.96, 0.95, 10.49], [-6.62, 1.91, 13.77], [-4.96, 0.96, 15.43], [-6.62, 1.91, 17.09], [-4.96, 0.96, 20.34], [-6.62, 1.91, 21.99], [-4.96, 0.96, 23.65], [-6.6, 1.91, 26.85], [-4.96, 0.97, 28.54], [-6.66, 1.94, 30.15], [-1.65, 0.96, 7.18], [-3.31, 1.91, 8.84], [-1.65, 0.95, 10.49], [-3.31, 1.91, 13.77], [-1.66, 0.96, 15.43], [-3.31, 1.91, 17.09], [-1.66, 0.96, 20.34], [-3.31, 1.91, 21.99], [-1.66, 0.96, 23.65], [-3.32, 1.91, 26.87], [-1.66, 0.95, 28.51], [-3.28, 1.93, 30.24], [-3.31, 3.82, 7.18], [-4.96, -0.96, 8.84], [-3.31, 3.82, 10.49], [-4.96, -0.96, 13.77], [-3.31, 3.82, 15.43], [-4.96, -0.96, 17.09], [-3.31, 3.82, 20.34], [-4.96, -0.96, 21.99], [-3.31, 3.82, 23.65], [-4.96, -0.93, 26.85], [-3.32, 3.83, 28.52], [-4.97, -0.96, 30.2], [-6.62, -1.91, 7.18], [-8.27, -0.96, 8.84], [-6.62, -1.91, 10.49], [0.0, 1.91, 13.77], [-6.62, -1.91, 15.43], [0.0, 1.91, 17.09], [-6.62, -1.91, 20.34], [0.0, 1.91, 21.99], [-6.62, -1.91, 23.65], [-0.01, 1.91, 26.84], [-6.6, -1.9, 28.49], [-8.25, -0.96, 30.12], [-8.27, 0.96, 7.18], [-1.65, 4.78, 8.84], [-8.27, 0.95, 10.49], [-1.66, 4.78, 13.77], [0.0, 3.82, 15.43], [-1.66, 4.78, 17.09], [0.0, 3.82, 20.34], [-1.66, 4.78, 21.99], [0.0, 3.82, 23.65], [-1.67, 4.78, 26.84], [-0.0, 3.83, 28.48], [-1.67, 4.76, 30.15], [-0.11, 5.6, 43.22], [-1.35, 2.83, 43.03], [-2.49, 0.01, 42.59], [-3.27, 1.81, 41.0], [-0.28, 0.4, 40.4], [-1.49, 3.32, 40.09], [-2.16, 4.93, 38.31], [-7.48, 0.67, 37.88], [-0.39, 0.71, 37.44], [-1.08, 2.36, 35.72], [-2.3, -0.45, 35.34], [-7.55, 0.99, 34.82], [-0.02, 5.61, 33.25], [-5.22, 1.13, 32.65], [-2.36, -0.11, 32.43], [-4.25, 4.17, 43.22], [-5.49, 1.4, 43.03], [-6.63, -1.43, 42.59], [-7.41, 0.38, 41.0], [-4.42, -1.04, 40.4], [-5.63, 1.88, 40.09], [-6.3, 3.5, 38.31], [-3.34, 2.1, 37.88], [-4.53, -0.73, 37.44], [-5.22, 0.91, 35.71], [-6.4, -1.92, 35.29], [-3.44, 2.42, 34.81], [-4.18, 4.06, 33.12], [-1.21, 2.78, 32.74], [-6.55, -1.65, 32.22]], "relaxed_positions_A": [[-4.96, 0.96, 7.18], [-6.62, 1.91, 8.84], [-4.96, 0.95, 10.49], [-6.62, 1.91, 13.77], [-4.96, 0.96, 15.43], [-6.62, 1.91, 17.09], [-4.96, 0.96, 20.34], [-6.62, 1.91, 21.99], [-4.96, 0.96, 23.65], [-6.64, 1.93, 26.82], [-5.0, 0.98, 28.5], [-6.69, 1.94, 30.16], [-1.65, 0.96, 7.18], [-3.31, 1.91, 8.84], [-1.65, 0.95, 10.49], [-3.31, 1.91, 13.77], [-1.66, 0.96, 15.43], [-3.31, 1.91, 17.09], [-1.66, 0.96, 20.34], [-3.31, 1.91, 21.99], [-1.66, 0.96, 23.65], [-3.35, 1.94, 26.83], [-1.71, 0.97, 28.48], [-3.32, 1.95, 30.21], [-3.31, 3.82, 7.18], [-4.96, -0.96, 8.84], [-3.31, 3.82, 10.49], [-4.96, -0.96, 13.77], [-3.31, 3.82, 15.43], [-4.96, -0.96, 17.09], [-3.31, 3.82, 20.34], [-4.96, -0.96, 21.99], [-3.31, 3.82, 23.65], [-4.99, -0.91, 26.82], [-3.35, 3.85, 28.48], [-5.0, -0.94, 30.19], [-6.62, -1.91, 7.18], [-8.27, -0.96, 8.84], [-6.62, -1.91, 10.49], [0.0, 1.91, 13.77], [-6.62, -1.91, 15.43], [0.0, 1.91, 17.09], [-6.62, -1.91, 20.34], [0.0, 1.91, 21.99], [-6.62, -1.91, 23.65], [-0.03, 1.93, 26.82], [-6.63, -1.89, 28.47], [-8.28, -0.94, 30.12], [-8.27, 0.96, 7.18], [-1.65, 4.78, 8.84], [-8.27, 0.95, 10.49], [-1.66, 4.78, 13.77], [0.0, 3.82, 15.43], [-1.66, 4.78, 17.09], [0.0, 3.82, 20.34], [-1.66, 4.78, 21.99], [0.0, 3.82, 23.65], [-1.7, 4.8, 26.81], [-0.05, 3.86, 28.46], [-1.72, 4.8, 30.16], [-0.05, 5.68, 43.33], [-1.29, 2.91, 43.14], [-2.43, 0.08, 42.7], [-3.21, 1.89, 41.12], [-0.22, 0.48, 40.52], [-1.43, 3.4, 40.2], [-2.1, 5.01, 38.43], [-7.42, 0.75, 38.0], [-0.33, 0.79, 37.56], [-1.04, 2.39, 35.84], [-2.23, -0.46, 35.42], [-7.51, 0.96, 34.91], [0.05, 5.48, 33.24], [-5.19, 1.1, 32.73], [-2.3, -0.26, 32.5], [-4.19, 4.25, 43.33], [-5.43, 1.47, 43.14], [-6.57, -1.35, 42.7], [-7.35, 0.45, 41.12], [-4.36, -0.96, 40.52], [-5.57, 1.96, 40.2], [-6.24, 3.58, 38.43], [-3.28, 2.18, 38.0], [-4.47, -0.65, 37.56], [-5.19, 0.93, 35.81], [-6.37, -1.92, 35.38], [-3.41, 2.4, 34.94], [-4.12, 3.99, 33.22], [-1.17, 2.62, 32.86], [-6.46, -1.68, 32.39]], "largest_force_eV_per_A": 0.029}, "run_times": ["structure search with the learned potential PET-MAD and D3 (90 atoms): 145 s on 16 vCPUs (AMD EPYC).", "r²SCAN+rVV10 potentials and edges of a bulk crystal in our DFT code (6 atoms): 5 s on 16 vCPUs (AMD EPYC).", "HSE06 band edges of a bulk crystal in our DFT code (6 atoms): 9 s on 16 vCPUs (AMD EPYC).", "r²SCAN+rVV10 relaxation of a slab in our DFT code, 3 runs (30 to 90 atoms): 46 to 238 s each on 16 vCPUs (AMD EPYC, Intel Xeon).", "r²SCAN+rVV10 single point of a slab in our DFT code, 3 runs (30 to 90 atoms): 54 to 419 s each on 16 vCPUs (AMD EPYC, Intel Xeon)."]}